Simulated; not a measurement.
{"reaction": "AlF3 + Si2H6 → AlHF2 + SiH3SiH2F", "what": "Exchange of ligands in the gas: F on Al changes places with H on the Si of Si2H6.", "about": "One reaction of two uncharged molecules in the gas. The first is a precursor for atomic layer or chemical vapour deposition, a fragment of one or the product of its earlier exchanges, and the other a co-reactant, etchant, by-product or radical that it may meet. Such reactions run where doses overlap, and are only analogues of those on a surface. The reaction was listed by rule, so the same pair may react faster in another way, and its molecules may never have been made. Each is taken as a monomer, though some, such as BH3 and many of Al's, dimerise. Formulas show which atoms are joined, and no multiple bonds.", "method": {"program": "PySCF 2.15.1, in Gaussian basis sets with density fitting. Elements beyond Kr have scalar-relativistic core potentials, and lighter ones no relativity.", "search": "The learned potential OrbMol-v2 searched each molecule's shapes, conformers and spins. It sought the path from random guesses with the bonds half made, and by drawing the free molecules together, and followed each saddle down on both sides. Isomers of one complex are taken to interconvert freely.", "structures": "The lowest few forms of each molecule and the lowest path's saddles were relaxed in ωB97X-D3(BJ), in def2-TZVP with def2-SVP on C and H. So were that path's intermediates, and the reactants' complex and the deepest one where the potential binds them by over 34 kJ/mol, in one whole spin. That functional also gave the harmonic vibrations (by finite differences), the dipoles, the Mayer bond orders and the Hirshfeld charges, whose free atoms are spherical, spin-restricted Hartree–Fock ones.", "energies": "Single points on those structures in def2-TZVPD, with no counterpoise correction. ωB97M-V is the main method, and each molecule has the spin that is lowest in it. Open shells are unrestricted, and so is a singlet saddle, pair's complex or molecule with a partly filled d shell, where ωB97X-D3(BJ) finds that lower. Those states were tested for stability only in that functional, from which the others start. The d⁰ molecules of Cr, Ru and Os were tested too, unless a doubt says otherwise, but are taken as open shells only where all four functionals prefer that by 8 kJ/mol or more, since exact exchange favours it. Other singlet molecules are restricted and untested. r²SCAN has no exact exchange, and usually puts barriers too low. Spin–orbit coupling is left out, but for the levels of free O, OH and halogen atoms, which are from separate first-order PBE0 runs in our DFT code.", "CCSD(T)": "On restricted Hartree–Fock orbitals with a frozen core, in def2-TZVPP, plus MP2's change on going to def2-QZVPP. It isn't extrapolated to a complete basis. Transition metals' outer s and p shells, and the d shells of Ga to Br and In to I, are correlated in these valence bases with no counterpoise correction, which overbinds their saddles and complexes (by up to 26 kJ/mol, or 39%, in a few tests in MP2).", "thermal_terms": "Ideal gases at 1 bar, of rigid rotors with unscaled harmonic vibrations, each in one conformer. The entropy of modes under about 100 cm⁻¹ is damped by Grimme's formula. All the methods share these terms.", "rates": "Transition-state theory from the free reactants over each saddle, with Eckart's tunnelling. That is in series with their meeting, as hard spheres 5 Å across, and with the products' parting, by detailed balance with such a meeting (or for a single product, with its falling apart at kT/h). They're forward rates, in the limit of high pressure, with any complex in a steady state. An error of 10 kJ/mol changes one eightfold at 300 °C. The shared entropies' error can be tenfold too, and isn't in the spread."}, "known_errors": ["Against measurements on small molecules, ωB97M-V missed three of our five marks. Its reaction enthalpies are off by 7 kJ/mol on average (8%) in 27 cases with no transition metal, which passed, and by 20 (24%) in 14 with one, which missed. Its 16 rates of abstraction are off threefold on average, which passed. Its 12 other rates are off twentyfold, and their changes between like cases by 106%, which missed. The worst are its only two of transition metals: Ti(NMe2)4 with NH3 is ten million times too slow, for no known reason, and Fe(CO)4 with H2, which changes spin, 20,000 times too fast. Its 20 activation energies are off by 7 kJ/mol (42%), which missed. In that order CCSD(T), which lacks that Ti case, is off by 6%, 16%, elevenfold, eightfold and 21%. Four more cases have no calculated rate. Nearly all the rates are of silanes and germanes, and none is of Mo, W, Ru, Rh or Ir, nor of an exchange between centres, a silylation, an addition to an oxo or a transfer of O.", "In 47 random cases with a rate, most of them small, a separate search from other random starts gave one over ten times higher in 1 (2%), by 300,000 times, and over ten times lower in 2.", "DFT refines only the potential's lowest saddle for a stage, unless that fails. "], "molecules": {"AlF3": {"spin": "singlet", "reacting_bonds": ["Al–F 1.64 Å, order 1.15"], "charges_e": ["Al +0.86"], "dipole_D": 0.0, "symmetry_number": 6}, "Si2H6": {"spin": "singlet", "reacting_bonds": ["Si–H 1.49 Å, order 0.95"], "charges_e": ["Si +0.20"], "dipole_D": 0.0, "symmetry_number": 6}, "AlHF2": {"spin": "singlet", "reacting_bonds": ["Al–H 1.56 Å, order 0.97"], "charges_e": ["Al +0.72"], "dipole_D": 1.37, "symmetry_number": 2}, "SiH3SiH2F": {"spin": "singlet", "reacting_bonds": ["Si–F 1.61 Å, order 1.06"], "charges_e": ["Si +0.33"], "dipole_D": 1.31, "symmetry_number": 1}}, "reaction_enthalpy_at_298_K_kJ_mol": {"ωB97M-V": 45.6, "PW6B95-D3(BJ)": 47.1, "PBE0-D3(BJ)": 49.2, "r²SCAN-D4": 52.1, "CCSD(T)": 52.5, "range": "6.9 kJ/mol, 14% of their mean size", "signs": "agree"}, "of_which_zero_point_kJ_mol": -1.4, "reaction_entropy_at_298_K_J_mol_K": 23.7, "ωB97M-V_reaction_free_energy_at_1_bar_kJ_mol": {"100 °C": 36.9, "200 °C": 34.7, "300 °C": 32.6, "400 °C": 30.5}, "paths": [{"whole_spin": "singlet", "tries": 192, "path": "The lowest found. A lower one may exist.", "stages": [{"saddle_between": "the reactants' complex and the products' complex, by descents in DFT", "imaginary_mode_cm-1": "270i", "enthalpy_over_the_free_reactants_at_298_K_kJ_mol": {"ωB97M-V": 29.5, "PW6B95-D3(BJ)": 24.0, "PBE0-D3(BJ)": 25.7, "r²SCAN-D4": 23.9, "CCSD(T)": 40.3, "range": "16.4 kJ/mol, 57% of their mean size", "signs": "agree"}, "of_which_zero_point_kJ_mol": 6.0, "entropy_at_298_K_J_mol_K": -147.5, "parting": ["Al–F 1.77 Å, order 0.67", "Si–H 1.78 Å, order 0.41"], "forming": ["Al–H 1.66 Å, order 0.54", "Si–F 1.92 Å, order 0.48"], "other_bonds_between_the_two": ["Al–Si 2.74 Å, order 0.18"], "charge_on_the_first_reactants_atoms_e": -0.11, "structure_Å": "Al 0.00 0.00 0.00; F -0.93 0.69 1.34; F -0.82 0.17 -1.42; F 1.61 0.34 0.10; Si -1.69 -0.97 1.93; H -1.15 -2.20 2.57; H -2.10 -0.15 3.10; H -0.43 -1.41 0.75; Si -3.44 -1.39 0.46; H -3.03 -2.44 -0.50; H -3.79 -0.14 -0.26; H -4.60 -1.86 1.26"}], "lowest_complexes_found": [{"what": "the reactants' complex", "enthalpy_over_the_free_reactants_at_298_K_kJ_mol": {"ωB97M-V": -39.3, "PW6B95-D3(BJ)": -44.4, "PBE0-D3(BJ)": -40.7, "r²SCAN-D4": -43.4, "range": "5.1 kJ/mol, 12% of their mean size", "signs": "agree"}, "entropy_at_298_K_J_mol_K": -133.0, "parting": ["Al–F 1.65 Å, order 1.07", "Si–H 1.53 Å, order 0.68"], "forming": ["Al–H 1.84 Å, order 0.27", "Si–F 3.09 Å, order 0.00"], "other_bonds_between_the_two": ["Al–Si 2.93 Å, order 0.17"], "charge_on_the_first_reactants_atoms_e": -0.21}]}], "rates": {"°C": [100, 200, 300, 400], "log10_rate_constant_cm3_per_molecule_and_s": {"ωB97M-V": [-18.3, -17.4, -16.7, -16.2], "PW6B95-D3(BJ)": [-17.6, -16.8, -16.2, -15.8], "PBE0-D3(BJ)": [-17.8, -16.9, -16.3, -15.9], "r²SCAN-D4": [-17.6, -16.7, -16.2, -15.8], "CCSD(T)": [-19.8, -18.5, -17.7, -17.1], "range": [2.2, 1.8, 1.5, 1.3]}, "ωB97M-V_log10_chance_per_collision": [-8.9, -8.0, -7.4, -6.9], "ωB97M-V_limited_at_300_°C_by": "a saddle", "ωB97M-V_tunnelling_factor_at_the_highest_saddle": [1.0, 1.0, 1.0, 1.0]}, "run_times": ["search over shapes, conformers and spins, with the learned potential OrbMol-v2, 4 runs (4 to 8 atoms): 13 to 16 s each on 4 vCPUs (AMD EPYC, Intel Xeon).", "ωB97X-D3(BJ) relaxations and vibrations, and single points in four functionals, in PySCF, 4 runs (4 to 8 atoms): 39 to 95 s each on 4 vCPUs (AMD EPYC).", "search for a reaction's path, with the learned potential OrbMol-v2, 2 runs (12 atoms): 277 to 606 s each on 16 vCPUs (AMD EPYC).", "ωB97X-D3(BJ) saddle search and vibrations, and single points in four functionals, in PySCF (12 atoms): 1,137 s on 8 vCPUs (AMD EPYC).", "ωB97X-D3(BJ) relaxation of a complex, its vibrations, and single points in four functionals, in PySCF (12 atoms): 450 s on 8 vCPUs (AMD EPYC).", "CCSD(T) in a triple-zeta basis, and MP2 in that and a quadruple-zeta one, in PySCF (12 atoms): 863 s on 16 vCPUs (AMD EPYC).", "CCSD(T) in a triple-zeta basis, and MP2 in that and a quadruple-zeta one, in PySCF, 4 runs (4 to 8 atoms): 38 to 89 s each on 4 vCPUs (AMD EPYC)."]}